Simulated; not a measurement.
{"formula": "AlPSe4", "space_group": "P-42c", "property": "dielectric response", "method": {"name": "r²SCAN perturbation theory for the field, and r²SCAN+rVV10 finite displacements for the vibrations, at 0 K", "program": "dft", "known_error": "In our tests against measurements, in r²SCAN, electronic permittivities of main-group and closed-shell compounds were typically 4% too high (65 crystals), and static ones under 20 were 4% off (85, mostly measured at room temperature)."}, "notes": ["The indices and the reflectance, at normal incidence, hold well below the gap and above the vibrations, and the polarisability is by Clausius and Mossotti's relation. A single permittivity is a mean over directions, and the single index and the reflectance follow from the mean electronic permittivity. The principal indices are listed lowest first, and the birefringence is their spread.", "Tensors have x along a and y in the plane of a and b, and a Born tensor is that of the atom at its site's listed position, with a row for each direction of the field.", "The listed frequencies are harmonic, at Γ and transverse, with each degenerate set given once. Stability away from Γ wasn't calculated.", "The static permittivity is for a cell that keeps its shape, so it leaves out any part from a piezoelectric strain.", "The remaining notes are on the crystal's structure and ground state.", "The gap in r²SCAN+rVV10 is typically 20 to 30% too narrow, by our tests."], "values": {"static_permittivity": 6.89, "electronic_permittivity": 5.41, "ionic_permittivity": 1.48, "refractive_index": 2.33, "principal_refractive_indices": [2.318, 2.318, 2.343], "birefringence": 0.025, "reflectance_below_the_gap": 0.159, "electronic_polarisability_Å3_per_formula_unit": 23.5, "static_permittivity_tensor": [[7.1, 0, 0], [0, 7.1, 0], [0, 0, 6.47]], "electronic_permittivity_tensor": [[5.37, 0, 0], [0, 5.37, 0], [0, 0, 5.49]], "born_charges_e": [{"site": "Al", "mean": 2.18, "tensor": [[3.66, 0, 0], [0, 0.94, 0], [0, 0, 1.95]]}, {"site": "P", "mean": 2.17, "tensor": [[4.09, 0, 0], [0, 0.72, 0], [0, 0, 1.7]]}, {"site": "Se", "mean": -1.09, "tensor": [[-0.62, -0.1, -0.12], [-0.05, -1.73, 0.04], [0.13, 0.17, -0.91]]}], "infrared_active_frequencies_cm-1": [47, 56, 85, 88, 117, 138, 199, 305, 310, 364, 434, 437, 480], "permittivity_that_each_adds": [0.04, 0.07, 0.08, 0.13, 0.03, 0.03, 0.0, 0.06, 0.03, 0.88, 0.11, 0.02, 0.0], "other_optical_frequencies_cm-1": [56, 78, 84, 94, 129, 194, 195, 236, 238, 309, 443], "highest_polar_longitudinal_frequency_cm-1": 480}, "structure": {"cell": {"a": 6.046, "c": 9.042}, "sites": [["Al", "2a", 0, 0, 0.25], ["P", "2b", 0.5, 0, 0.25], ["Se", "8n", 0.2048, 0.271, 0.6134]], "relaxed_in": "r²SCAN+rVV10", "starting_structure": "a guess, made by putting other elements into another crystal's structure, and relaxing or resizing it with learned potentials"}, "ground_state": {"method": "r²SCAN+rVV10", "program": "dft", "energy_above_hull_meV_per_atom": 0, "magnetic_order": "none"}, "notes_on_the_results": {"notes": ["Of the 1.48 that the ions add to the mean permittivity, 0.88 comes from the vibration at 364 cm⁻¹ (kinetic energy 52% Al, 33% P and 16% Se) and 0.13 from that at 88 cm⁻¹ (83% Se and 17% Al). The polar vibrations' mean frequency, weighted by what each adds and taken over inverse squares, is 153 cm⁻¹. That leaves out those under 56 cm⁻¹, which together add only 0.04.", "The lowest optical vibration's kinetic energy is 99% Se, and the highest one's 56% P and 34% Al."]}, "run_times": {"this_property": ["r²SCAN+rVV10 finite-difference Γ-point phonons with their ground state (12 atoms, 75 k-points): 62 s on 16 vCPUs (AMD EPYC).", "r²SCAN DFPT permittivity and Born charges with their ground state (12 atoms, 75 k-points, further k-points of its own for the field's response): 15 s on 16 vCPUs (AMD EPYC).", "Together these used 21 vCPU-minutes."]}}